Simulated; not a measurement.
{"material": "Pnma Sb₂S₃(100) on I-4 Hg₂GeSe₄(001)", "family": "junctions of semiconductors and insulators", "design": {"substrate": "Hg2GeSe4", "film": "Sb2S3", "fit": 1}, "method": "One abrupt interface between two stoichiometric slabs in vacuum, at 0 K, with the film strained to the substrate. Indices are on the axes of each space group's standard setting. Each crystal was relaxed beforehand in r²SCAN+rVV10 in VASP. The learned potential PET-MAD ranked its faces and endings, and with D3 chose the arrangement, and but for magnetic metals and some other magnets set the film's thinning and inner displacements and each slab's far face, which DFT holds as they are. r²SCAN+rVV10 in our DFT code (PAW, 480 eV, dipole correction) relaxed up to 6 Å on each side of the interface, and the same atoms of each slab alone, for up to three pairs of endings. The values are those of the pair with the highest work of separation less the cost of its two cuts, which is the potential's less what the bare slabs gain in DFT. Band edges are those of the unstrained bulk crystals in HSE06, plus any spin–orbit shift from r²SCAN in VASP, lined up by the atoms' potentials in each slab's middle, and followed to the interface along any field there.", "check_against_measurements": {"summary": "The valence offsets were compared with published measurements on 103 pairs, whatever face was measured, and the conduction offsets on 40, many of them derived from measured gaps. They were 0.91 and 0.93 eV off (root mean square). Half of the valence offsets were within 0.38 eV, but 19 missed by over 1 eV, and the worst by 3.9 eV. Sorted afterwards, those with a face that is said to be made neutral by a partly filled plane, or with a warning of a field, did no better than predicting no change, and those with a gap of over 6 eV were about 1.2 eV off. The work and the dipole are unchecked. About a fifth of the library was added after this comparison: most of its magnets, ordered alloys and semimetals, every crystal of over 24 atoms, and those with Pr, Nd or a noble gas.", "properties": {"valence offset": {"bar": "missed, with a mean error in a change of 0.92 eV, against a bar of 0.35 and 1.76 for predicting no change", "least_change_taken_as_resolved": "0.95 eV"}, "conduction offset": {"bar": "missed, with a mean error in a change of 0.70 eV, against a bar of 0.35 and 1.42 for predicting no change", "least_change_taken_as_resolved": "0.95 eV"}}}, "known_limit": "Our DFT code often warns that a k-mesh, which is shifted off Γ, lacks the crystal's symmetry. For 107 bulk crystals with that warning, the HSE06 gaps were within 0.1 eV of VASP's. Its effect on the slabs is untested.", "warnings": ["Nothing tests how far the two crystals would react in time, or whether this interface could be grown. Other faces, endings or oxygen contents can give very different values."], "caution": "Some of these results are doubtful; see the notes after them.", "substrate": {"formula": "Hg2GeSe4", "space_group": "I-4", "lattice_lengths_A": [5.728, 5.728, 11.331], "face": "(001)", "cells_in_the_ending": 2, "outer_planes_before_relaxing": "Hg, Se₄ at 1.3 Å, Hg₂Ge₂ at 2.8 Å", "on_the_relaxed_bare_face": "each element's outermost atom lies at a depth of 0.0 Å for Hg, 0.1 Å for Se and 1.6 Å for Ge", "hse06_gap_eV": 1.12, "r2scan_rvv10_gap_without_spin_orbit_coupling_eV": 0.77, "spin_orbit_coupling_included": true, "bare_ionisation_energy_eV": 5.75, "bare_electron_affinity_eV": 4.63}, "film": {"formula": "Sb2S3", "space_group": "Pnma", "lattice_lengths_A": [11.443, 3.839, 11.22], "face": "(100)", "cells_in_the_ending": 1, "outer_planes_before_relaxing": "S, SbS at 0.8 Å, SbS at 1.9 Å, SbS at 2.8 Å", "on_the_relaxed_bare_face": "each element's outermost atom lies at a depth of 0.0 Å for S and 0.7 Å for Sb", "note": "The lattice lengths are the unstrained crystal's, and the bare levels the strained film's.", "hse06_gap_eV": 1.78, "r2scan_rvv10_gap_without_spin_orbit_coupling_eV": 1.47, "spin_orbit_coupling_included": true, "bare_ionisation_energy_eV": 5.79, "bare_electron_affinity_eV": 4.0}, "fit": "3 cells of Sb₂S₃(100) on 4 of Hg₂GeSe₄(001), with [010] along [010], in 131.2 Å² and 232 atoms; the film is strained by +2.1% and −0.5% in the plane and −0.2% along its normal", "values": {"valence_offset_eV": -0.3, "conduction_offset_eV": 0.37, "work_of_separation_J_per_m2": 0.29, "shortest_distance_across_A": 2.78, "interface_dipole_eV": -0.26, "alignment": "straddling (type I), with the lower conduction edge in Hg₂GeSe₄ and the higher valence edge in Hg₂GeSe₄"}, "standard_errors": {}, "definitions": {"valence_offset_eV": "The film's valence edge less the substrate's.", "conduction_offset_eV": "The film's conduction edge less the substrate's.", "work_of_separation_J_per_m2": "The energy to part the interface into two relaxed slabs, with the film still strained.", "shortest_distance_across_A": "The shortest distance between an atom of the substrate and one of the film.", "interface_dipole_eV": "How far joining raises the film's levels against the substrate's, from where a common vacuum level puts them."}, "search": ["the learned potential PET-MAD, with D3's dispersion, relaxed 32 placings, and has a work of separation of 0.30 J/m² for this one", "Hg₂GeSe₄(001) is made neutral by a partly filled outer plane, and ends, before relaxing and in 2 cells of its face, in Hg, Se₄ at 1.3 Å, Hg₂Ge₂ at 2.8 Å", "Sb₂S₃ ends, before relaxing and in one cell of its face, in S, SbS at 0.8 Å, SbS at 1.9 Å, SbS at 2.8 Å"], "other_endings": [], "bonding": "shortest distance across 2.78 Å (S–Hg, the film's atom first); contacts within 1.17 times their covalent radii and 0.7 Å of both atoms' shortest: none", "structure": {"cell_A": [[0.0, 11.456, 0.0], [-11.456, 0.0, 0.0], [0.0, 0.0, 57.6]], "symbols": "Hg Se Se Se Se Hg Ge Hg Ge Se Se Se Se Hg Hg Se Se Se Se Hg Ge Hg Ge Se Se Se Se Hg Hg Se Se Se Se Hg Ge Hg Ge Se Se Se Se Hg Hg Se Se Se Se Hg Ge Hg Ge Se Se Se Se Hg Hg Se Se Se Se Hg Ge Hg Ge Se Se Se Se Hg Hg Se Se Se Se Hg Ge Hg Ge Se Se Se Se Hg Hg Se Se Se Se Hg Ge Hg Ge Se Se Se Se Hg Hg Se Se Se Se Hg Ge Hg Ge Se Se Se Se Hg S Sb S S Sb Sb S S Sb S S Sb S S Sb Sb S S Sb S S Sb S S Sb Sb S S Sb S S Sb S S Sb Sb S S Sb S S Sb S S Sb Sb S S Sb S S Sb S S Sb Sb S S Sb S S Sb S S Sb Sb S S Sb S S Sb S S Sb Sb S S Sb S S Sb S S Sb Sb S S Sb S S Sb S S Sb Sb S S Sb S S Sb S S Sb Sb S S Sb S S Sb S S Sb Sb S S Sb S", "substrate_atoms": 112, "positions_from_the_learned_potential_A": [[-2.87, 5.73, 6.54], [-1.01, 4.12, 6.79], [-10.27, 1.37, 6.66], [-6.92, 4.37, 6.66], [-4.73, 1.61, 6.79], [-8.59, 2.87, 8.02], [-11.28, 5.75, 8.23], [-2.87, 2.87, 8.53], [-5.91, 5.71, 8.22], [-9.91, 4.57, 9.74], [-1.43, 1.02, 9.74], [-4.31, 4.71, 9.74], [-7.27, 1.16, 9.75], [-0.0, 2.86, 11.08], [-5.73, 2.86, 11.08], [-9.68, 1.37, 12.42], [-7.5, 4.36, 12.42], [-3.95, 1.37, 12.42], [-1.78, 4.36, 12.42], [-5.73, 5.73, 13.91], [-8.59, 2.86, 13.91], [-0.0, 5.73, 13.91], [-2.86, 2.86, 13.91], [-7.1, 1.78, 15.4], [-10.09, 3.95, 15.4], [-1.37, 1.78, 15.4], [-4.36, 3.95, 15.4], [-8.59, 5.73, 16.74], [-2.86, 5.73, 16.74], [-6.82, 4.23, 18.08], [-4.64, 1.5, 18.08], [-1.09, 4.23, 18.08], [-10.37, 1.5, 18.08], [-2.86, 2.86, 19.58], [-5.73, 5.73, 19.58], [-8.59, 2.86, 19.58], [-0.0, 5.73, 19.58], [-4.23, 4.64, 21.07], [-7.22, 1.09, 21.07], [-9.96, 4.64, 21.07], [-1.5, 1.09, 21.07], [-5.74, 2.87, 22.42], [-11.44, 2.85, 22.4], [-3.89, 1.44, 23.7], [-1.75, 4.3, 23.76], [-9.74, 1.35, 23.83], [-7.49, 4.42, 23.73], [-0.33, 0.12, 25.3], [-2.82, 2.86, 25.34], [-5.53, 11.34, 25.06], [-8.6, 2.92, 25.18], [-1.53, 1.72, 26.92], [-4.21, 4.07, 26.77], [-6.99, 1.83, 26.61], [-10.1, 3.93, 26.77], [-8.56, 11.4, 26.99], [-2.87, 0.0, 6.54], [-1.01, 9.85, 6.79], [-10.27, 7.09, 6.66], [-6.92, 10.1, 6.66], [-4.73, 7.34, 6.79], [-8.59, 8.6, 8.02], [-11.28, 0.02, 8.23], [-2.87, 8.59, 8.53], [-5.91, 11.44, 8.22], [-9.91, 10.3, 9.74], [-1.43, 6.74, 9.74], [-4.31, 10.44, 9.74], [-7.27, 6.89, 9.75], [-0.0, 8.59, 11.08], [-5.73, 8.59, 11.08], [-9.68, 7.1, 12.42], [-7.5, 10.09, 12.42], [-3.95, 7.1, 12.42], [-1.78, 10.09, 12.42], [-5.73, 11.46, 13.91], [-8.59, 8.59, 13.91], [-0.0, 11.46, 13.91], [-2.86, 8.59, 13.91], [-7.1, 7.5, 15.4], [-10.09, 9.68, 15.4], [-1.37, 7.5, 15.4], [-4.36, 9.68, 15.4], [-8.59, 11.46, 16.74], [-2.86, 11.46, 16.74], [-6.82, 9.96, 18.08], [-4.64, 7.22, 18.08], [-1.09, 9.96, 18.08], [-10.37, 7.22, 18.08], [-2.86, 8.59, 19.58], [-5.73, 11.46, 19.58], [-8.59, 8.59, 19.58], [-0.0, 11.46, 19.58], [-4.23, 10.37, 21.07], [-7.22, 6.82, 21.07], [-9.96, 10.37, 21.07], [-1.5, 6.82, 21.07], [-5.71, 8.57, 22.42], [-0.01, 8.6, 22.39], [-3.9, 7.14, 23.73], [-1.78, 10.02, 23.75], [-9.81, 7.0, 23.74], [-7.53, 10.1, 23.69], [-0.26, 5.81, 25.36], [-2.85, 8.57, 25.35], [-5.53, 5.62, 25.18], [-8.66, 8.53, 25.09], [-1.55, 7.41, 26.92], [-4.22, 9.85, 26.74], [-7.03, 7.6, 26.55], [-10.19, 9.57, 26.68], [-8.47, 5.75, 27.49], [-0.12, 1.9, 51.06], [-9.89, 11.45, 50.4], [-3.01, 11.45, 50.35], [-8.01, 1.9, 49.3], [-1.88, 1.9, 49.18], [-5.77, 11.44, 48.41], [-10.76, 11.44, 48.12], [-4.41, 1.89, 47.4], [-9.02, 1.9, 47.06], [-7.22, 11.44, 46.39], [-1.57, 1.91, 45.4], [-3.34, 0.02, 44.73], [-10.2, 11.45, 44.49], [-5.12, 1.9, 43.64], [-0.02, 1.9, 43.42], [-7.47, 0.02, 42.71], [-2.37, 0.01, 42.47], [-8.75, 1.93, 41.63], [-4.15, 1.9, 41.38], [-5.92, 0.01, 40.72], [-0.18, 1.91, 39.68], [-9.87, 11.43, 39.02], [-3.01, 0.03, 38.77], [-8.08, 1.91, 37.93], [-1.73, 1.93, 37.7], [-5.75, 11.44, 36.99], [-10.84, 0.0, 36.76], [-4.47, 1.89, 35.92], [-9.07, 1.94, 35.67], [-7.3, 0.0, 35.01], [-1.52, 1.87, 33.97], [-3.32, 0.01, 33.29], [-10.13, 11.44, 33.01], [-5.13, 1.94, 32.17], [-0.01, 1.9, 31.98], [-7.51, 11.45, 31.29], [-2.38, 0.05, 31.0], [-8.7, 1.88, 30.14], [-4.15, 1.91, 29.92], [-5.86, 11.41, 29.32], [-0.12, 9.54, 51.06], [-9.89, 7.63, 50.4], [-3.01, 7.63, 50.35], [-8.01, 9.53, 49.3], [-1.88, 9.54, 49.18], [-5.77, 7.62, 48.41], [-10.76, 7.62, 48.12], [-4.41, 9.53, 47.4], [-9.02, 9.54, 47.06], [-7.22, 7.62, 46.39], [-1.57, 9.55, 45.4], [-3.34, 7.65, 44.73], [-10.2, 7.63, 44.49], [-5.12, 9.54, 43.64], [-0.02, 9.54, 43.42], [-7.47, 7.66, 42.71], [-2.37, 7.65, 42.47], [-8.75, 9.56, 41.63], [-4.15, 9.53, 41.38], [-5.92, 7.65, 40.72], [-0.18, 9.55, 39.68], [-9.87, 7.61, 39.02], [-3.01, 7.66, 38.77], [-8.08, 9.55, 37.93], [-1.73, 9.57, 37.7], [-5.75, 7.62, 36.99], [-10.84, 7.64, 36.76], [-4.47, 9.52, 35.92], [-9.07, 9.57, 35.67], [-7.3, 7.64, 35.01], [-1.55, 9.6, 33.95], [-3.36, 7.65, 33.32], [-10.21, 7.64, 33.02], [-5.06, 9.52, 32.25], [-0.02, 9.55, 31.97], [-7.5, 7.68, 31.29], [-2.3, 7.62, 31.09], [-8.69, 9.54, 30.12], [-4.11, 9.54, 29.95], [-5.82, 7.6, 29.41], [-0.12, 5.72, 51.06], [-9.89, 3.81, 50.4], [-3.01, 3.81, 50.35], [-8.01, 5.71, 49.3], [-1.88, 5.72, 49.18], [-5.77, 3.81, 48.41], [-10.76, 3.81, 48.12], [-4.41, 5.71, 47.4], [-9.02, 5.72, 47.06], [-7.22, 3.81, 46.39], [-1.57, 5.73, 45.4], [-3.34, 3.84, 44.73], [-10.2, 3.81, 44.49], [-5.12, 5.72, 43.64], [-0.02, 5.72, 43.42], [-7.47, 3.84, 42.71], [-2.37, 3.83, 42.47], [-8.75, 5.75, 41.63], [-4.15, 5.71, 41.38], [-5.92, 3.83, 40.72], [-0.18, 5.73, 39.68], [-9.87, 3.79, 39.02], [-3.01, 3.85, 38.77], [-8.08, 5.73, 37.93], [-1.73, 5.75, 37.7], [-5.75, 3.8, 36.99], [-10.84, 3.82, 36.76], [-4.47, 5.71, 35.92], [-9.07, 5.76, 35.67], [-7.3, 3.82, 35.01], [-1.56, 5.7, 34.01], [-3.32, 3.81, 33.32], [-10.2, 3.81, 33.02], [-5.02, 5.71, 32.28], [-0.11, 5.72, 32.0], [-7.51, 3.79, 31.29], [-2.31, 3.78, 31.07], [-8.78, 5.77, 30.17], [-4.11, 5.7, 29.98], [-5.95, 3.89, 29.36]], "relaxed_positions_A": [[-2.87, 5.73, 6.54], [-1.01, 4.12, 6.79], [-10.27, 1.37, 6.66], [-6.92, 4.37, 6.66], [-4.73, 1.61, 6.79], [-8.59, 2.87, 8.02], [-11.28, 5.75, 8.23], [-2.87, 2.87, 8.53], [-5.91, 5.71, 8.22], [-9.91, 4.57, 9.74], [-1.43, 1.02, 9.74], [-4.31, 4.71, 9.74], [-7.27, 1.16, 9.75], [0.0, 2.86, 11.08], [-5.73, 2.86, 11.08], [-9.68, 1.37, 12.42], [-7.5, 4.36, 12.42], [-3.95, 1.37, 12.42], [-1.78, 4.36, 12.42], [-5.73, 5.73, 13.91], [-8.59, 2.86, 13.91], [0.0, 5.73, 13.91], [-2.86, 2.86, 13.91], [-7.1, 1.78, 15.4], [-10.09, 3.95, 15.4], [-1.37, 1.78, 15.4], [-4.36, 3.95, 15.4], [-8.59, 5.73, 16.74], [-2.86, 5.73, 16.74], [-6.82, 4.23, 18.08], [-4.64, 1.5, 18.08], [-1.09, 4.23, 18.08], [-10.37, 1.5, 18.08], [-2.86, 2.86, 19.58], [-5.73, 5.73, 19.58], [-8.59, 2.86, 19.58], [0.0, 5.73, 19.58], [-4.23, 4.64, 21.07], [-7.22, 1.09, 21.07], [-9.96, 4.64, 21.07], [-1.5, 1.09, 21.07], [-5.73, 2.87, 22.41], [-11.45, 2.86, 22.39], [-3.89, 1.43, 23.7], [-1.75, 4.31, 23.76], [-9.74, 1.35, 23.82], [-7.5, 4.42, 23.73], [-0.31, 0.11, 25.28], [-2.82, 2.85, 25.33], [-5.56, 11.35, 25.05], [-8.6, 2.91, 25.18], [-1.51, 1.71, 26.91], [-4.22, 4.04, 26.76], [-7.0, 1.83, 26.61], [-10.12, 3.91, 26.78], [-8.56, 11.4, 27.01], [-2.87, 0.0, 6.54], [-1.01, 9.85, 6.79], [-10.27, 7.09, 6.66], [-6.92, 10.1, 6.66], [-4.73, 7.34, 6.79], [-8.59, 8.6, 8.02], [-11.28, 0.02, 8.23], [-2.87, 8.59, 8.53], [-5.91, 11.44, 8.22], [-9.91, 10.3, 9.74], [-1.43, 6.74, 9.74], [-4.31, 10.44, 9.74], [-7.27, 6.89, 9.75], [0.0, 8.59, 11.08], [-5.73, 8.59, 11.08], [-9.68, 7.1, 12.42], [-7.5, 10.09, 12.42], [-3.95, 7.1, 12.42], [-1.78, 10.09, 12.42], [-5.73, 11.46, 13.91], [-8.59, 8.59, 13.91], [0.0, 11.46, 13.91], [-2.86, 8.59, 13.91], [-7.1, 7.5, 15.4], [-10.09, 9.68, 15.4], [-1.37, 7.5, 15.4], [-4.36, 9.68, 15.4], [-8.59, 11.46, 16.74], [-2.86, 11.46, 16.74], [-6.82, 9.96, 18.08], [-4.64, 7.22, 18.08], [-1.09, 9.96, 18.08], [-10.37, 7.22, 18.08], [-2.86, 8.59, 19.58], [-5.73, 11.46, 19.58], [-8.59, 8.59, 19.58], [0.0, 11.46, 19.58], [-4.23, 10.37, 21.07], [-7.22, 6.82, 21.07], [-9.96, 10.37, 21.07], [-1.5, 6.82, 21.07], [-5.71, 8.57, 22.4], [-0.01, 8.6, 22.37], [-3.91, 7.14, 23.73], [-1.79, 10.02, 23.75], [-9.82, 6.99, 23.74], [-7.55, 10.09, 23.67], [-0.27, 5.81, 25.35], [-2.85, 8.58, 25.35], [-5.54, 5.63, 25.18], [-8.67, 8.54, 25.08], [-1.55, 7.42, 26.93], [-4.24, 9.85, 26.73], [-7.05, 7.62, 26.56], [-10.2, 9.57, 26.67], [-8.5, 5.75, 27.4], [-0.09, 1.91, 51.05], [-9.86, 11.46, 50.38], [-2.98, 11.46, 50.33], [-7.98, 1.91, 49.28], [-1.85, 1.91, 49.16], [-5.74, 11.45, 48.39], [-10.73, 11.45, 48.11], [-4.38, 1.9, 47.38], [-8.99, 1.91, 47.04], [-7.2, 11.45, 46.37], [-1.54, 1.92, 45.39], [-3.31, 0.03, 44.71], [-10.17, 11.46, 44.47], [-5.09, 1.91, 43.63], [0.01, 1.91, 43.4], [-7.44, 0.03, 42.69], [-2.34, 0.02, 42.46], [-8.72, 1.94, 41.62], [-4.12, 1.91, 41.37], [-5.89, 0.02, 40.71], [-0.15, 1.92, 39.66], [-9.84, 11.44, 39.01], [-2.98, 0.04, 38.76], [-8.05, 1.92, 37.91], [-1.71, 1.94, 37.68], [-5.72, 11.45, 36.97], [-10.82, 0.01, 36.75], [-4.44, 1.9, 35.91], [-9.04, 1.95, 35.66], [-7.27, 0.01, 34.99], [-1.5, 1.88, 33.96], [-3.3, 0.01, 33.29], [-10.12, 11.44, 33.02], [-5.11, 1.94, 32.17], [0.02, 1.9, 31.98], [-7.51, 11.45, 31.29], [-2.37, 0.05, 31.01], [-8.72, 1.88, 30.15], [-4.16, 1.92, 29.91], [-5.87, 11.41, 29.32], [-0.09, 9.55, 51.05], [-9.86, 7.64, 50.38], [-2.98, 7.64, 50.33], [-7.98, 9.54, 49.28], [-1.85, 9.55, 49.16], [-5.74, 7.63, 48.39], [-10.73, 7.64, 48.11], [-4.38, 9.54, 47.38], [-8.99, 9.55, 47.04], [-7.2, 7.63, 46.37], [-1.54, 9.56, 45.39], [-3.31, 7.66, 44.71], [-10.17, 7.64, 44.47], [-5.09, 9.55, 43.63], [0.01, 9.55, 43.4], [-7.44, 7.67, 42.69], [-2.34, 7.66, 42.46], [-8.72, 9.57, 41.62], [-4.12, 9.54, 41.37], [-5.89, 7.66, 40.71], [-0.15, 9.56, 39.66], [-9.84, 7.62, 39.01], [-2.98, 7.68, 38.76], [-8.05, 9.56, 37.91], [-1.71, 9.58, 37.68], [-5.72, 7.63, 36.97], [-10.82, 7.65, 36.75], [-4.44, 9.54, 35.91], [-9.04, 9.58, 35.66], [-7.27, 7.65, 34.99], [-1.53, 9.59, 33.95], [-3.35, 7.64, 33.31], [-10.19, 7.64, 33.02], [-5.06, 9.53, 32.25], [0.0, 9.55, 31.97], [-7.51, 7.66, 31.29], [-2.29, 7.62, 31.09], [-8.7, 9.55, 30.13], [-4.12, 9.54, 29.95], [-5.82, 7.6, 29.42], [-0.09, 5.73, 51.05], [-9.86, 3.82, 50.38], [-2.98, 3.82, 50.33], [-7.98, 5.72, 49.28], [-1.85, 5.73, 49.16], [-5.74, 3.82, 48.39], [-10.73, 3.82, 48.11], [-4.38, 5.72, 47.38], [-8.99, 5.73, 47.04], [-7.2, 3.82, 46.37], [-1.54, 5.74, 45.39], [-3.31, 3.85, 44.71], [-10.17, 3.82, 44.47], [-5.09, 5.73, 43.63], [0.01, 5.73, 43.4], [-7.44, 3.85, 42.69], [-2.34, 3.84, 42.46], [-8.72, 5.76, 41.62], [-4.12, 5.72, 41.37], [-5.89, 3.84, 40.71], [-0.15, 5.74, 39.66], [-9.84, 3.8, 39.01], [-2.98, 3.86, 38.76], [-8.05, 5.74, 37.91], [-1.71, 5.76, 37.68], [-5.72, 3.81, 36.97], [-10.82, 3.83, 36.75], [-4.44, 5.72, 35.91], [-9.04, 5.77, 35.66], [-7.27, 3.83, 34.99], [-1.54, 5.7, 34.0], [-3.31, 3.81, 33.32], [-10.17, 3.82, 33.03], [-5.02, 5.71, 32.27], [-0.08, 5.72, 31.99], [-7.52, 3.8, 31.29], [-2.31, 3.79, 31.06], [-8.77, 5.76, 30.16], [-4.1, 5.7, 29.97], [-5.94, 3.89, 29.36]], "largest_force_eV_per_A": 0.033}, "notes_on_the_results": {"warnings": ["Hg₂GeSe₄'s bare levels, and so the dipole, are those of its partly filled plane, and may be far from a real surface's. So may the line-up, where the crystals hardly bond."]}, "run_times": ["structure search with the learned potential PET-MAD and D3 (232 atoms): 606 s on 16 vCPUs (AMD EPYC).", "r²SCAN+rVV10 potentials and edges of a bulk crystal in our DFT code, 2 runs (7 to 20 atoms): 6 to 12 s each on 16 vCPUs (AMD EPYC).", "HSE06 band edges of a bulk crystal in our DFT code, 2 runs (7 to 20 atoms): 18 to 19 s each on 16 vCPUs (AMD EPYC).", "r²SCAN+rVV10 relaxation of a slab in our DFT code, 3 runs (112 to 232 atoms): 252 to 2,120 s each on 16 vCPUs (AMD EPYC, Intel Xeon).", "r²SCAN+rVV10 single point of a slab in our DFT code, 3 runs (112 to 232 atoms): 79 to 438 s each on 16 vCPUs (AMD EPYC, Intel Xeon)."]}